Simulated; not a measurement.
{"material": "P4₂/nmc HfO₂(001) on I-42m Zr₃GeO₈(001)", "family": "junctions of semiconductors and insulators", "design": {"substrate": "Zr3GeO8", "film": "HfO2 P4_2/nmc", "fit": 1}, "method": "One abrupt interface between two stoichiometric slabs in vacuum, at 0 K, with the film strained to the substrate. Indices are on the axes of each space group's standard setting. Each crystal was relaxed beforehand in r²SCAN+rVV10 in VASP. The learned potential PET-MAD ranked its faces and endings, and with D3 chose the arrangement, and but for magnetic metals and some other magnets set the film's thinning and inner displacements and each slab's far face, which DFT holds as they are. r²SCAN+rVV10 in our DFT code (PAW, 480 eV, dipole correction) relaxed up to 6 Å on each side of the interface, and the same atoms of each slab alone, for up to three pairs of endings. The values are those of the pair with the highest work of separation less the cost of its two cuts, which is the potential's less what the bare slabs gain in DFT. Band edges are those of the unstrained bulk crystals in HSE06, plus any spin–orbit shift from r²SCAN in VASP, lined up by the atoms' potentials in each slab's middle, and followed to the interface along any field there.", "check_against_measurements": {"summary": "The valence offsets were compared with published measurements on 103 pairs, whatever face was measured, and the conduction offsets on 40, many of them derived from measured gaps. They were 0.91 and 0.93 eV off (root mean square). Half of the valence offsets were within 0.38 eV, but 19 missed by over 1 eV, and the worst by 3.9 eV. Sorted afterwards, those with a face that is said to be made neutral by a partly filled plane, or with a warning of a field, did no better than predicting no change, and those with a gap of over 6 eV were about 1.2 eV off. The work and the dipole are unchecked. About a fifth of the library was added after this comparison: most of its magnets, ordered alloys and semimetals, every crystal of over 24 atoms, and those with Pr, Nd or a noble gas.", "properties": {"valence offset": {"bar": "missed, with a mean error in a change of 0.92 eV, against a bar of 0.35 and 1.76 for predicting no change", "least_change_taken_as_resolved": "0.95 eV"}, "conduction offset": {"bar": "missed, with a mean error in a change of 0.70 eV, against a bar of 0.35 and 1.42 for predicting no change", "least_change_taken_as_resolved": "0.95 eV"}}}, "known_limit": "Our DFT code often warns that a k-mesh, which is shifted off Γ, lacks the crystal's symmetry. For 107 bulk crystals with that warning, the HSE06 gaps were within 0.1 eV of VASP's. Its effect on the slabs is untested.", "warnings": ["Nothing tests how far the two crystals would react in time, or whether this interface could be grown. Other faces, endings or oxygen contents can give very different values."], "substrate": {"formula": "Zr3GeO8", "space_group": "I-42m", "lattice_lengths_A": [5.009, 5.009, 10.454], "face": "(001)", "cells_in_the_ending": 1, "outer_planes_before_relaxing": "O₂, ZrGe at 0.9 Å, O₂ at 1.9 Å, O₂ at 2.6 Å", "on_the_relaxed_bare_face": "each element's outermost atom lies at a depth of 0.0 Å for O, 0.7 Å for Ge and 0.9 Å for Zr", "hse06_gap_eV": 5.72, "r2scan_rvv10_gap_without_spin_orbit_coupling_eV": 4.58, "spin_orbit_coupling_included": true, "bare_ionisation_energy_eV": 8.66, "bare_electron_affinity_eV": 2.94}, "film": {"formula": "HfO2", "space_group": "P4_2/nmc", "lattice_lengths_A": [3.564, 3.564, 5.152], "face": "(001)", "cells_in_the_ending": 1, "outer_planes_before_relaxing": "O, Hf at 1.0 Å, O at 2.1 Å, O at 2.6 Å", "on_the_relaxed_bare_face": "each element's outermost atom lies at a depth of 0.0 Å for O and 0.9 Å for Hf", "note": "The lattice lengths are the unstrained crystal's, and the bare levels the strained film's.", "hse06_gap_eV": 6.3, "r2scan_rvv10_gap_without_spin_orbit_coupling_eV": 5.16, "spin_orbit_coupling_included": true, "bare_ionisation_energy_eV": 9.08, "bare_electron_affinity_eV": 2.77}, "fit": "2 cells of HfO₂(001) on 1 of Zr₃GeO₈(001), with [1-10] along [100], in 25.1 Å² and 90 atoms; the film is strained by −0.6% and −0.6% in the plane and +0.5% along its normal", "values": {"valence_offset_eV": 0.04, "conduction_offset_eV": 0.63, "work_of_separation_J_per_m2": 3.32, "shortest_distance_across_A": 2.14, "interface_dipole_eV": 0.46, "alignment": "between types I and II, as the two valence edges are nearly level"}, "standard_errors": {"work_of_separation_J_per_m2": 0.01, "valence_offset_eV": 0.01, "conduction_offset_eV": 0.01, "interface_dipole_eV": 0.07, "shortest_distance_across_A": 0.11}, "definitions": {"valence_offset_eV": "The film's valence edge less the substrate's.", "conduction_offset_eV": "The film's conduction edge less the substrate's.", "work_of_separation_J_per_m2": "The energy to part the interface into two relaxed slabs, with the film still strained.", "shortest_distance_across_A": "The shortest distance between an atom of the substrate and one of the film.", "interface_dipole_eV": "How far joining raises the film's levels against the substrate's, from where a common vacuum level puts them.", "standard_errors": "Rough allowances for tied endings, a field in a slab, charge in r²SCAN's bands or a semimetal's gap on the k-mesh. They aren't statistical, and leave out the method's own error."}, "search": ["the learned potential PET-MAD, with D3's dispersion, relaxed 32 placings of 2 pairs of endings, and has a work of separation of 3.26 J/m² for this one", "Zr₃GeO₈ ends, before relaxing and in one cell of its face, in O₂, ZrGe at 0.9 Å, O₂ at 1.9 Å, O₂ at 2.6 Å", "HfO₂ ends, before relaxing and in one cell of its face, in O, Hf at 1.0 Å, O at 2.1 Å, O at 2.6 Å"], "other_endings": ["in the same DFT with Zr₃GeO₈ ending in O₂, Zr₂ at 1.0 Å, O₂ at 1.9 Å, O₂ at 2.6 Å, which ranks 0.01 J/m² behind: valence offset +0.07 eV, conduction offset +0.66 eV, dipole +0.32 eV and work of separation 3.31 J/m², with a bare ionisation energy of 8.82 eV for Zr₃GeO₈ and Hf–O nearest across (its joined cell's furthest atom, of O, moved 0.37 Å)", "another pair of endings ties with the first, in this ranking or in the potential's alone, so its values could have come first"], "bonding": "shortest distance across 2.14 Å (O–Zr, the film's atom first); contacts within 1.17 times their covalent radii and 0.7 Å of both atoms' shortest: O–Zr 8.0 per nm² at 2.14 Å, Hf–O 15.9 per nm² at 2.41 Å", "structure": {"cell_A": [[5.009, 0.0, 0.0], [0.0, 5.009, 0.0], [0.0, 0.0, 51.84]], "symbols": "O O Zr Zr O O O O Zr Ge O O O O Zr Zr O O O O Zr Ge O O O O Zr Zr O O O O Zr Ge O O O O Zr Zr O O O O Zr Ge O O O Hf O O Hf O O Hf O O Hf O O Hf O O Hf O O Hf O O Hf O O Hf O O Hf O O Hf O O Hf O O Hf O O Hf O", "substrate_atoms": 48, "positions_from_the_learned_potential_A": [[1.16, 1.18, 6.71], [3.84, 3.85, 6.71], [5.0, 2.51, 7.67], [2.5, 0.01, 7.67], [3.5, 1.51, 8.56], [1.5, 3.51, 8.56], [1.07, 1.08, 9.39], [3.94, 3.93, 9.39], [2.5, 2.51, 10.27], [5.01, 0.0, 10.3], [1.08, 3.93, 11.21], [3.93, 1.08, 11.21], [3.49, 3.49, 11.95], [1.52, 1.52, 11.95], [2.5, 0.0, 12.9], [0.0, 2.5, 12.9], [0.99, 4.02, 13.86], [4.02, 0.99, 13.86], [3.57, 3.57, 14.58], [1.44, 1.44, 14.58], [0.0, 0.0, 15.52], [2.5, 2.5, 15.52], [3.57, 1.44, 16.45], [1.44, 3.57, 16.45], [0.99, 0.99, 17.18], [4.02, 4.02, 17.18], [0.0, 2.5, 18.13], [2.5, 0.0, 18.13], [3.49, 1.52, 19.08], [1.52, 3.49, 19.08], [1.07, 1.07, 19.81], [3.94, 3.94, 19.81], [2.5, 2.5, 20.74], [0.0, 0.0, 20.74], [1.07, 3.95, 21.69], [3.94, 1.07, 21.69], [3.49, 3.48, 22.4], [1.52, 1.52, 22.41], [2.5, 5.0, 23.35], [5.0, 2.5, 23.35], [0.98, 4.02, 24.32], [4.02, 0.98, 24.32], [3.56, 3.56, 25.02], [1.44, 1.43, 25.02], [5.0, 5.0, 25.96], [2.5, 2.5, 25.96], [3.55, 1.45, 26.94], [1.45, 3.55, 26.93], [1.23, 3.76, 45.13], [2.48, 0.0, 44.18], [3.74, 3.76, 43.23], [1.23, 3.76, 42.51], [2.47, 2.5, 41.53], [3.73, 3.74, 40.52], [1.23, 3.74, 39.93], [2.48, 5.0, 38.91], [3.73, 3.74, 37.87], [1.22, 3.74, 37.37], [2.48, 2.49, 36.32], [3.73, 3.74, 35.28], [1.22, 3.74, 34.78], [2.48, 5.0, 33.74], [3.73, 3.75, 32.71], [1.23, 3.77, 32.17], [2.49, 2.5, 31.14], [3.75, 3.74, 30.11], [1.27, 3.73, 29.56], [2.5, 5.0, 28.53], [4.02, 4.01, 27.58], [3.74, 1.26, 45.13], [4.99, 2.51, 44.18], [1.24, 1.26, 43.23], [3.74, 1.26, 42.51], [4.97, 5.0, 41.53], [1.23, 1.23, 40.52], [3.74, 1.23, 39.93], [4.98, 2.49, 38.91], [1.22, 1.24, 37.87], [3.73, 1.24, 37.37], [4.98, 5.0, 36.32], [1.22, 1.24, 35.28], [3.73, 1.24, 34.78], [4.98, 2.49, 33.74], [1.25, 1.27, 32.71], [3.75, 1.25, 32.17], [4.99, 0.0, 31.12], [1.25, 1.24, 30.11], [3.74, 1.25, 29.57], [5.0, 2.49, 28.54], [0.98, 0.98, 27.58]], "relaxed_positions_A": [[1.16, 1.18, 6.71], [3.84, 3.85, 6.71], [5.0, 2.51, 7.67], [2.5, 0.01, 7.67], [3.5, 1.51, 8.56], [1.5, 3.51, 8.56], [1.07, 1.08, 9.39], [3.94, 3.93, 9.39], [2.5, 2.51, 10.27], [5.01, 0.0, 10.3], [1.08, 3.93, 11.21], [3.93, 1.08, 11.21], [3.49, 3.49, 11.95], [1.52, 1.52, 11.95], [2.5, 0.0, 12.9], [0.0, 2.5, 12.9], [0.99, 4.02, 13.86], [4.02, 0.99, 13.86], [3.57, 3.57, 14.58], [1.44, 1.44, 14.58], [0.0, 0.0, 15.52], [2.5, 2.5, 15.52], [3.57, 1.44, 16.45], [1.44, 3.57, 16.45], [0.99, 0.99, 17.18], [4.02, 4.02, 17.18], [0.0, 2.5, 18.13], [2.5, 0.0, 18.13], [3.49, 1.52, 19.08], [1.52, 3.49, 19.08], [1.07, 1.07, 19.81], [3.94, 3.94, 19.81], [2.5, 2.5, 20.74], [0.0, 0.0, 20.74], [1.07, 3.94, 21.68], [3.94, 1.07, 21.68], [3.49, 3.49, 22.4], [1.52, 1.52, 22.4], [2.5, 5.01, 23.36], [5.0, 2.5, 23.36], [0.98, 4.02, 24.31], [4.02, 0.98, 24.31], [3.56, 3.56, 25.02], [1.44, 1.44, 25.02], [5.0, 5.0, 25.97], [2.5, 2.5, 25.96], [3.55, 1.45, 26.93], [1.45, 3.55, 26.93], [1.25, 3.77, 45.12], [2.5, 0.01, 44.17], [3.75, 3.77, 43.23], [1.25, 3.77, 42.5], [2.49, 2.5, 41.52], [3.75, 3.75, 40.52], [1.25, 3.74, 39.92], [2.49, 5.0, 38.91], [3.74, 3.75, 37.86], [1.24, 3.75, 37.36], [2.49, 2.5, 36.32], [3.74, 3.75, 35.27], [1.24, 3.75, 34.77], [2.49, 5.0, 33.73], [3.74, 3.74, 32.69], [1.23, 3.76, 32.17], [2.49, 2.5, 31.15], [3.75, 3.74, 30.1], [1.26, 3.74, 29.57], [2.5, 5.0, 28.54], [4.01, 4.01, 27.58], [3.75, 1.26, 45.12], [5.0, 2.52, 44.17], [1.25, 1.27, 43.23], [3.75, 1.26, 42.5], [4.99, 5.01, 41.52], [1.25, 1.24, 40.52], [3.75, 1.24, 39.92], [5.0, 2.5, 38.91], [1.24, 1.25, 37.86], [3.74, 1.25, 37.36], [5.0, 5.0, 36.32], [1.24, 1.25, 35.27], [3.74, 1.25, 34.77], [5.0, 2.5, 33.73], [1.26, 1.26, 32.69], [3.76, 1.24, 32.17], [5.0, -0.0, 31.12], [1.25, 1.25, 30.1], [3.74, 1.26, 29.57], [5.0, 2.5, 28.54], [0.99, 0.99, 27.58]], "largest_force_eV_per_A": 0.006}, "run_times": ["structure search with the learned potential PET-MAD and D3 (90 atoms): 303 s on 16 vCPUs (AMD EPYC).", "r²SCAN+rVV10 potentials and edges of a bulk crystal in our DFT code, 2 runs (6 to 12 atoms): 4 to 9 s each on 16 vCPUs (AMD EPYC, Intel Xeon).", "HSE06 band edges of a bulk crystal in our DFT code, 2 runs (6 to 12 atoms): 7 to 13 s each on 16 vCPUs (AMD EPYC).", "r²SCAN+rVV10 relaxation of a slab in our DFT code, 5 runs (42 to 90 atoms): 36 to 323 s each on 16 vCPUs (AMD EPYC).", "r²SCAN+rVV10 single point of a slab in our DFT code, 5 runs (42 to 90 atoms): 14 to 89 s each on 16 vCPUs (AMD EPYC)."]}